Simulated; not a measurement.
{"reaction": "Cu(dmap)2 + OH → Cu(CH3N(CH3)CH2CH(CH2)O)(dmap) + H2O", "what": "Abstraction in the gas: OH takes H from C.", "abbreviations": {"dmap": "1-dimethylamino-2-propoxide, C5H12NO"}, "about": "One reaction of two uncharged molecules in the gas. The first is a precursor for atomic layer or chemical vapour deposition, a fragment of one or the product of its earlier exchanges, and the other a co-reactant, etchant, by-product or radical that it may meet. Such reactions run where doses overlap, and are only analogues of those on a surface. The reaction was listed by rule, so the same pair may react faster in another way, and its molecules may never have been made. Each is taken as a monomer, though some, such as BH3 and many of Al's, dimerise. Formulas show which atoms are joined, and no multiple bonds.", "method": {"program": "PySCF 2.15.1, in Gaussian basis sets with density fitting. Elements beyond Kr have scalar-relativistic core potentials, and lighter ones no relativity.", "search": "The learned potential OrbMol-v2 searched each molecule's shapes, conformers and spins. It sought the path from random guesses with the bonds half made, and by drawing the free molecules together, and followed each saddle down on both sides. Isomers of one complex are taken to interconvert freely.", "structures": "The lowest few forms of each molecule and the lowest path's saddles were relaxed in ωB97X-D3(BJ), in def2-TZVP with def2-SVP on C and H. So were that path's intermediates, and the reactants' complex and the deepest one where the potential binds them by over 34 kJ/mol, in one whole spin. That functional also gave the harmonic vibrations (by finite differences), the dipoles, the Mayer bond orders and the Hirshfeld charges, whose free atoms are spherical, spin-restricted Hartree–Fock ones.", "energies": "Single points on those structures in def2-TZVPD, with no counterpoise correction. ωB97M-V is the main method, and each molecule has the spin that is lowest in it. Open shells are unrestricted, and so is a singlet saddle, pair's complex or molecule with a partly filled d shell, where ωB97X-D3(BJ) finds that lower. Those states were tested for stability only in that functional, from which the others start. The d⁰ molecules of Cr, Ru and Os were tested too, unless a doubt says otherwise, but are taken as open shells only where all four functionals prefer that by 8 kJ/mol or more, since exact exchange favours it. Other singlet molecules are restricted and untested. r²SCAN has no exact exchange, and usually puts barriers too low. Spin–orbit coupling is left out, but for the levels of free O, OH and halogen atoms, which are from separate first-order PBE0 runs in our DFT code.", "thermal_terms": "Ideal gases at 1 bar, of rigid rotors with unscaled harmonic vibrations, each in one conformer. The entropy of modes under about 100 cm⁻¹ is damped by Grimme's formula. All the methods share these terms."}, "known_errors": ["Against measurements on small molecules, ωB97M-V missed three of our five marks. Its reaction enthalpies are off by 7 kJ/mol on average (8%) in 27 cases with no transition metal, which passed, and by 20 (24%) in 14 with one, which missed. Its 16 rates of abstraction are off threefold on average, which passed. Its 12 other rates are off twentyfold, and their changes between like cases by 106%, which missed. The worst are its only two of transition metals: Ti(NMe2)4 with NH3 is ten million times too slow, for no known reason, and Fe(CO)4 with H2, which changes spin, 20,000 times too fast. Its 20 activation energies are off by 7 kJ/mol (42%), which missed. In that order CCSD(T), which lacks that Ti case, is off by 6%, 16%, elevenfold, eightfold and 21%. Four more cases have no calculated rate. Nearly all the rates are of silanes and germanes, and none is of Mo, W, Ru, Rh or Ir, nor of an exchange between centres, a silylation, an addition to an oxo or a transfer of O.", "In 47 random cases with a rate, most of them small, a separate search from other random starts gave one over ten times higher in 1 (2%), by 300,000 times, and over ten times lower in 2.", "DFT refines only the potential's lowest saddle for a stage, unless that fails. "], "molecules": {"Cu(dmap)2": {"spin": "doublet", "reacting_bonds": ["C–H 1.10 Å, order 0.96"], "charges_e": ["Cu +0.57", "C -0.13"], "dipole_D": 0.18, "symmetry_number": 2}, "OH": {"spin": "doublet", "dipole_D": 1.75, "symmetry_number": 1}, "Cu(CH3N(CH3)CH2CH(CH2)O)(dmap)": {"spin": "singlet", "other_spins_over_it_kJ_mol": {"triplet": {"ωB97M-V": 16.6, "PW6B95-D3(BJ)": 24.0, "PBE0-D3(BJ)": 19.5, "r²SCAN-D4": 42.9}}, "charges_e": ["Cu +0.57"], "dipole_D": 2.84, "symmetry_number": 1}, "H2O": {"spin": "singlet", "reacting_bonds": ["O–H 0.96 Å, order 1.00"], "dipole_D": 2.05, "symmetry_number": 2}}, "reaction_enthalpy_at_298_K_kJ_mol": {"ωB97M-V": -69.9, "PW6B95-D3(BJ)": -77.1, "PBE0-D3(BJ)": -76.0, "r²SCAN-D4": -104.8, "range": "34.9 kJ/mol, 43% of their mean size", "signs": "agree"}, "of_which_zero_point_kJ_mol": 1.8, "reaction_entropy_at_298_K_J_mol_K": 1.7, "ωB97M-V_reaction_free_energy_at_1_bar_kJ_mol": {"100 °C": -70.2, "200 °C": -69.8, "300 °C": -69.2, "400 °C": -68.5}, "doubts": ["Some of these results are doubtful; see the notes after them."], "notes_on_the_results": {"doubts": ["In ωB97X-D3(BJ) Cu(CH3N(CH3)CH2CH(CH2)O)(dmap) has a singlet form at least 123 kJ/mol lower, in which one C–H bond has parted and a new C–H bond has formed, so it may not last."]}, "run_times": ["search over shapes, conformers and spins, with the learned potential OrbMol-v2, 2 runs (38 to 39 atoms): 197 to 444 s each on 16 vCPUs (AMD EPYC).", "ωB97X-D3(BJ) relaxations and vibrations, and single points in four functionals, in PySCF (39 atoms): 6,426 s on 32 vCPUs (AMD EPYC).", "search over shapes, conformers and spins, with the learned potential OrbMol-v2, 2 runs (2 to 3 atoms): 9 to 13 s each on 4 vCPUs (Intel Xeon).", "ωB97X-D3(BJ) relaxations and vibrations, and single points in four functionals, in PySCF, 2 runs (2 to 3 atoms): 7 to 18 s each on 4 vCPUs (AMD EPYC).", "ωB97X-D3(BJ) relaxations and vibrations, and single points in four functionals, in PySCF (38 atoms): 13,454 s on 16 vCPUs (AMD EPYC).", "search for a reaction's path, with the learned potential OrbMol-v2 (41 atoms): 3,412 s on 16 vCPUs (AMD EPYC).", "ωB97X-D3(BJ) saddle search and vibrations, and single points in four functionals, in PySCF (41 atoms): 25,316 s on 32 vCPUs (AMD EPYC).", "ωB97X-D3(BJ) relaxation of a complex, its vibrations, and single points in four functionals, in PySCF, 2 runs (41 atoms): 6,629 to 8,023 s each on 32 vCPUs (AMD EPYC)."]}